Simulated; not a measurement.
{"formula": "Rb2TaCl6", "space_group": "I4/mmm", "property": "magnetic ground state among collinear orders", "method": {"name": "r²SCAN+rVV10", "program": "dft", "known_error": "On insulators without a U in our tests, it told rightly whether a magnet has a net moment or is an antiferromagnet in 124 of 135, missed measured ordered moments by 0.4 μB on average, and gave an order to 9 of 22 that really have none. Its competing phases and elements may have used any of our builds. Put on one zero, their energies agreed within 0.13 meV per atom in nine of ten, but about one magnetic run in fifty ended in another state."}, "notes": ["The moments are spins alone, and a site's is that within a sphere whose radius is about 0.4 of its atom's shortest bond. That holds only a third to three quarters of a 4d or 5d ion's spin.", "The values with spin–orbit coupling rest on a further run, with no atom moved and the spins started along c. All the others leave it out.", "Without a U, the gap in r²SCAN+rVV10 of a compound with moments on an open d shell can be several times too narrow.", "The magnetic orders were compared without spin–orbit coupling, which is strong on Ta, and can change which is lowest."], "caution": "Some of these results are doubtful; see the notes after them.", "structure": {"cell": {"a": 7.221, "c": 9.463}, "sites": [["Rb", "4d", 0, 0.5, 0.25], ["Ta", "2a", 0, 0, 0], ["Cl", "4e", 0, 0, 0.2505], ["Cl", "8h", 0.2383, 0.2383, 0]], "relaxed_in": "r²SCAN+rVV10", "starting_structure": "a guess, made by putting other elements into another crystal's structure, and relaxing or resizing it with learned potentials"}, "values": {"magnetic_order": "antiferromagnetic", "kind_of_order_is_decided_in_this_method": true, "net_moment_μB_per_formula_unit": 0.0, "site_moments_μB": {"Ta": [0.53, -0.53]}, "with_spin_orbit": {"sizes_of_spin_moments_μB": {"Ta": 0.51}}, "without_it_on_the_same_k_points": {"sizes_of_spin_moments_μB": {"Ta": 0.53}}, "list_of_orders": [{"order": "the ground state's order (spins opposed in half of the Ta–Ta pairs at 6.96 Å and all at 7.22 Å)", "energy_meV_per_magnetic_atom": -6.6}, {"order": "spins opposed in half of the Ta–Ta pairs at 6.96 Å and half at 7.22 Å", "energy_meV_per_magnetic_atom": -3.2}, {"order": "parallel spins", "energy_meV_per_magnetic_atom": 0}, {"order": "spins opposed in all of the Ta–Ta pairs at 6.96 Å and none at 7.22 Å", "energy_meV_per_magnetic_atom": 0.5}]}, "ground_state": {"method": "r²SCAN+rVV10", "program": "dft", "energy_above_hull_meV_per_atom": 0}, "notes_on_the_results": {"notes": ["By their coarse meshes of k-points, the list's energies can be several meV off.", "Spins are opposed in half of the Ta–Ta pairs at 6.96 Å and in all at 7.22 Å. The spins form alternating (110) layers, 5.1 Å apart. With its spins parallel, the net moment is 1.00 μB per formula unit, which counts the spin outside the spheres too.", "This is the lowest state found from five collinear starts. The list's distances and energies, per Ta, are from rougher runs with fewer k-points, on the structure relaxed from parallel spins. With the full k-points, and relaxed only where that promised a gain, this state lies 6.5 meV per Ta below parallel spins. Relaxing this order promised next to no gain, so its structure is the one to which the parallel start relaxed. The list leaves out the state without moments, which lies at +307."]}}